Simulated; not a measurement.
{"series": "Core-level shifts of the host's atoms around a guest on a site of In next to Si on a site of In in zinc-blende InP", "what_changes": "the guest and the charge, and with them at times the shape or the kind of site", "about": "These values are gathered from the members' own records, and the series may have further members that aren't given here. A pair of members is compared in the methods that have both. The methods disagree on it if two put it in opposite orders, each by more than any stated margin, and it's otherwise too close to tell if one is within that margin. Signs are counted likewise. A percentage is null where the mean size is within the margin. Agreement between methods doesn't show that they're right.", "quantities": [{"quantity": "the P 2p shift of any P that is bonded to H, or else of the defect's own P, or else of the one whose bonds it changes most, or if our count of bonds finds none, of the one within 5.5 Å that has the largest initial-state shift, against its own site in the perfect crystal (or, if it's on none, the mean of the sites), in eV", "methods_and_checks": ["Each is a ΔSCF shift in VASP, with a whole core hole, on r²SCAN's structure in a cell of 216 sites, and is positive for a higher binding energy. A small v is a vacancy. This method missed its lab check: r²SCAN's shifts of hosts' atoms were a mean 56% off those measured for the same bonds at surfaces, at interfaces and in films, mostly too large at charged defects and too small at neutral ones, and its shifts of guests were 89% off. That of Si–H in silicon had the wrong sign, and no metal's line was checked. In our tests on a few gas molecules, the frozen core of this PAW file for P made P 2p shifts about 8% larger than all-electron ΔSCF's in PySCF. With one k-point, atoms that should be alike beside a deep defect in silicon can differ in their places and shifts, and the most shifted of them is the one given. This host's narrow gap probably gives it the same error."], "members": [{"member": "Be_In–Si_In(0)", "note": "The P is on or near a site of its own, 2.3 Å from the nearest part of the defect, and has 1 Si at 2.31 Å, 1 Be at 2.37 Å and 2 In at 2.62 Å. Another P's initial-state shift in r²SCAN is the other way, -0.21 eV against this one's +0.27.", "r²SCAN": 0.34, "HSE06": 0.34, "PBEsol": 0.31}, {"member": "Cd_In–Si_In(0)", "note": "The P is on or near a site of its own, 2.3 Å from the nearest part of the defect, and has 1 Si at 2.26 Å, 2 In at 2.60 Å and 1 Cd at 2.61 Å. Another P's initial-state shift in r²SCAN is the other way, -0.33 eV against this one's +0.14.", "r²SCAN": 0.21, "HSE06": 0.19, "PBEsol": 0.19}, {"member": "Mg_In–Si_In(0)", "note": "The P is on or near a site of its own, 2.3 Å from the nearest part of the defect, and has 1 Si at 2.27 Å, 1 Mg at 2.58 Å and 2 In at 2.60 Å. Another P's initial-state shift in r²SCAN is the other way, -0.49 eV against this one's +0.02.", "r²SCAN": 0.16, "HSE06": 0.14, "PBEsol": 0.12}], "agreement": {"margin": 0.1, "all methods": {"on_each_member's_sign": {"agree": 3, "disagree": 0}, "on_each_pair's_order": {"agree": 2, "disagree": 0, "too_close_to_tell": 1}}, "HSE06 against r²SCAN": {"on_each_member's_sign": {"agree": 3, "disagree": 0}, "on_each_pair's_order": {"agree": 2, "disagree": 0, "too_close_to_tell": 1}, "mean_difference": -0.0133, "mean_absolute_difference_as_percent_of_the_mean_size": 5.6, "mean_absolute_difference_in_changes_between_members_as_percent_of_their_mean_size": 11.1}, "PBEsol against r²SCAN": {"on_each_member's_sign": {"agree": 3, "disagree": 0}, "on_each_pair's_order": {"agree": 2, "disagree": 0, "too_close_to_tell": 1}, "mean_difference": -0.03, "mean_absolute_difference_as_percent_of_the_mean_size": 12.7, "mean_absolute_difference_in_changes_between_members_as_percent_of_their_mean_size": 11.1}}}]}